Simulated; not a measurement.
{"property": "wetting of a surface by a metal: the energies of its first pseudomorphic layers", "metal": "Ta", "substrate": "Al(111)", "series": ["Whole layers on Al(111), by the metal", "Whole layers of Ta, by the substrate"], "slab": "The slab was cut from the bulk crystal, and its lowest 2 atoms are held. Its cell has 8 atoms.", "method": "Plane-wave PAW DFT, with a dipole correction, a 17×17 k-mesh and 0.15 eV of Gaussian smearing, from which the energies are extrapolated to none. r²SCAN+rVV10 (cutoff 450 eV) chose the structures. PBEsol (420 eV), rev-vdW-DF2 (420 eV) and RPBE (420 eV) relaxed those again wherever they give a value, with no wider search. Each of these has its own lattice constant. In the DFT code each final energy had a search for lower electronic states with collinear spins, which doesn't try every magnetic order. There is no spin–orbit, zero-point or thermal term, and no vibrations were calculated. The free atom is in each method's lowest state, which needn't be the real atom's.", "search": "Each layer has one atom in the face's smallest cell. It was relaxed from each deep hollow of the best stack so far. Each method then relaxed the best again from a shifted start with no symmetry, while the other places may be saddles. The buried layer began as the first, with its atom and the substrate's top one swapped. The face's smallest cell allows nothing with a longer period, such as a slightly denser or looser layer, a dislocation, a ripple, or an alloy or antiferromagnetic order within a layer, any of which could lie lower. The clean face is unreconstructed too, which favours wetting where the real one reconstructs.", "definitions": "A layer's energy is the best stack's with it less the best without it, for each atom, over the unstrained bulk metal. If the first is negative, a whole layer is lower than large islands on this bare surface, so the metal wets it in equilibrium. If it's positive, this pseudomorphic layer alone doesn't wet.", "known_errors": "This method missed our own mark against measurements. In r²SCAN+rVV10 the first layer's sign gave the observed growth in 29 of 35 pairs, and wrongly said 'wets' in 1 and 'does not wet' in 5, while guessing that metals alone are wetted gets 29. Most of the latter misses are cobalt's. Real growth needn't be in equilibrium, and no nitride or carbide was among those pairs. On twelve of their own faces, metals' layers, which should be zero, were within 0.04 eV of it (about 1% of their cohesive energies). The smallest cell can hold a layer that isn't stable. Growing a stack layer by layer can miss a lower one. ", "layers'_energies_over_the_bulk_metal_eV": {"layer 1": {"r²SCAN+rVV10": 0.89, "PBEsol": 0.82, "rev-vdW-DF2": 0.82, "RPBE": 0.76}, "layer 2": {"r²SCAN+rVV10": 0.03, "PBEsol": 0.0, "rev-vdW-DF2": -0.02, "RPBE": -0.02}, "layer 3": {"r²SCAN+rVV10": 0.21, "PBEsol": 0.17, "rev-vdW-DF2": 0.16, "RPBE": 0.17}}, "agreement_on_the_sign": {"layer 1": "all 4 methods agree", "layer 2": "too close to tell, as a value is within 0.04 eV of zero", "layer 3": "all 4 methods agree"}, "first_layer's_change_of_the_surface_energy_J_per_m2": {"r²SCAN+rVV10": 2.08, "PBEsol": 1.88, "rev-vdW-DF2": 1.87, "RPBE": 1.7}, "first_layer's_binding_against_free_atoms_eV": {"r²SCAN+rVV10": 7.41, "PBEsol": 8.12, "rev-vdW-DF2": 7.43, "RPBE": 6.72}, "first_layer_buried_under_the_substrate's_top_layer_over_lying_on_it_eV": {"r²SCAN+rVV10": -1.06, "PBEsol": -0.98, "rev-vdW-DF2": -0.98, "RPBE": -0.93}, "free_atom's_unpaired_electrons": {"r²SCAN+rVV10": 3.0, "PBEsol": 3.0, "rev-vdW-DF2": 3.0, "RPBE": 3.0}, "bulk_metal_cohesive_energy_eV": {"r²SCAN+rVV10": 8.31, "PBEsol": 8.93, "rev-vdW-DF2": 8.26, "RPBE": 7.48}, "in_r²SCAN+rVV10": {"surface_cell_ang": [[2.821, 0.0], [1.41, 2.443]], "bulk_metal": "bcc, with a = 3.294 Å", "principal_strains_of_the_layers_percent": {"against its own bcc (110)": [4.9, -14.4], "against fcc (111) at the same volume per atom": [-3.9, -3.9]}, "clean_slab": {"work_function_eV": 4.18}, "with 1 layer": {"neighbours_beneath_from_the_first_layer_up": ["3 Al at 2.80 Å, and straight above Al at a depth of 6.89 Å"], "top_layer's_other_places_over_this_one_eV": {"3 Al at 2.79 Å, and straight above Al at a depth of 4.56 Å": 0.06}, "Hirshfeld_moments_from_the_first_layer_up_muB": [0.0], "top_layer's_d_band_centre_within_-10_to_8_eV_of_the_Fermi_level_eV": 0.96, "work_function_eV": 5.81, "atoms_ang": ["Al 1.410 0.814 2.000", "Al 2.821 1.629 4.303", "Al 0.000 0.000 6.609", "Al 1.410 0.815 8.925", "Al 2.821 1.629 11.235", "Al 0.000 0.000 13.548", "Al 1.410 0.815 15.849", "Al 2.821 1.629 18.157", "Ta 4.232 2.444 20.434"]}, "with 2 layers": {"neighbours_beneath_from_the_first_layer_up": ["3 Al at 2.85 Å, and straight above Al at a depth of 6.97 Å", "2 Ta at 2.82 Å"], "top_layer's_other_places_over_this_one_eV": {"3 Ta at 3.01 Å, and straight above Al at a depth of 7.19 Å": 0.19}, "Hirshfeld_moments_from_the_first_layer_up_muB": [0.0, 0.0], "top_layer's_d_band_centre_within_-10_to_8_eV_of_the_Fermi_level_eV": 1.17, "work_function_eV": 5.28, "atoms_ang": ["Al 1.410 0.814 2.000", "Al 2.821 1.629 4.303", "Al 0.000 -0.001 6.611", "Al 1.411 0.815 8.926", "Al 2.822 1.634 11.231", "Al 0.001 0.006 13.546", "Al 1.412 0.828 15.846", "Al 2.822 1.627 18.173", "Ta 4.232 2.447 20.514", "Ta 7.052 4.881 22.960"]}, "with 3 layers": {"neighbours_beneath_from_the_first_layer_up": ["2 Al at 2.84 Å and 1 Al at 2.85 Å, and straight above Al at a depth of 6.96 Å", "2 Ta at 2.87 Å", "2 Ta at 2.82 Å, and straight above Ta at a depth of 4.94 Å"], "top_layer's_other_places_over_this_one_eV": {"2 Ta at 2.84 Å": 0.0, "1 Ta at 2.86 Å and 2 Ta at 3.11 Å": 0.16}, "Hirshfeld_moments_from_the_first_layer_up_muB": [0.0, 0.0, 0.0], "top_layer's_d_band_centre_within_-10_to_8_eV_of_the_Fermi_level_eV": 1.15, "work_function_eV": 5.28, "atoms_ang": ["Al 1.410 0.814 2.000", "Al 2.821 1.629 4.303", "Al 0.000 0.001 6.609", "Al 1.410 0.815 8.921", "Al 2.821 1.633 11.224", "Al 0.000 0.001 13.541", "Al 1.410 0.822 15.840", "Al 2.821 1.621 18.165", "Ta 4.232 2.429 20.499", "Ta 7.052 4.861 23.000", "Ta 8.463 4.859 25.440"]}, "with the buried layer": {"top_atoms_ang": ["Al 0.000 0.000 13.486", "Al 1.410 0.815 15.798", "Ta 2.821 1.629 18.090", "Al 4.232 2.444 20.469"]}}, "run_times": ["r²SCAN+rVV10 relaxation of a bulk metal in the DFT code, 2 runs (1 atoms): 7 to 12 s each on 8 vCPUs (AMD EPYC).", "r²SCAN+rVV10 relaxation of a clean slab (8 atoms): 24 s on 16 vCPUs (AMD EPYC).", "r²SCAN+rVV10 relaxation of whole layers, with the search for lower states, in the DFT code, 10 runs (9 to 11 atoms): 59 to 277 s each on 8 vCPUs (AMD EPYC, Intel Xeon).", "r²SCAN+rVV10 relaxation of whole layers from a shifted start, with no symmetry, in the DFT code, 4 runs (9 to 11 atoms): 22 to 61 s each on 8 vCPUs (AMD EPYC).", "PBEsol relaxation of a bulk metal in the DFT code, 2 runs (1 atoms): 5 to 8 s each on 8 vCPUs (AMD EPYC).", "PBEsol relaxation of a clean slab (8 atoms): 3 s on 16 vCPUs (AMD EPYC).", "PBEsol relaxation of whole layers, with the search for lower states, in the DFT code, 4 runs (9 to 11 atoms): 41 to 106 s each on 8 vCPUs (AMD EPYC).", "PBEsol relaxation of whole layers from a shifted start, with no symmetry, in the DFT code, 4 runs (9 to 11 atoms): 24 to 53 s each on 8 vCPUs (AMD EPYC).", "rev-vdW-DF2 relaxation of a bulk metal in the DFT code, 2 runs (1 atoms): 6 to 11 s each on 8 vCPUs (AMD EPYC).", "rev-vdW-DF2 relaxation of a clean slab (8 atoms): 5 s on 16 vCPUs (AMD EPYC).", "rev-vdW-DF2 relaxation of whole layers, with the search for lower states, in the DFT code, 4 runs (9 to 11 atoms): 33 to 99 s each on 8 vCPUs (AMD EPYC).", "rev-vdW-DF2 relaxation of whole layers from a shifted start, with no symmetry, in the DFT code, 4 runs (9 to 11 atoms): 29 to 46 s each on 8 vCPUs (AMD EPYC).", "RPBE relaxation of a bulk metal in the DFT code, 2 runs (1 atoms): 6 to 9 s each on 8 vCPUs (AMD EPYC).", "RPBE relaxation of a clean slab (8 atoms): 4 s on 16 vCPUs (AMD EPYC).", "RPBE relaxation of whole layers, with the search for lower states, in the DFT code, 4 runs (9 to 11 atoms): 33 to 113 s each on 8 vCPUs (AMD EPYC).", "RPBE relaxation of whole layers from a shifted start, with no symmetry, in the DFT code, 4 runs (9 to 11 atoms): 22 to 40 s each on 8 vCPUs (AMD EPYC).", "r²SCAN+rVV10 single point of a clean slab, with the search for lower states, in the DFT code (8 atoms): 26 s on 16 vCPUs (AMD EPYC).", "r²SCAN+rVV10 states of a free atom in the DFT code (1 atoms): 49 s on 8 vCPUs (AMD EPYC).", "PBEsol single point of a clean slab, with the search for lower states, in the DFT code (8 atoms): 18 s on 16 vCPUs (AMD EPYC).", "PBEsol states of a free atom in the DFT code (1 atoms): 16 s on 8 vCPUs (AMD EPYC).", "rev-vdW-DF2 single point of a clean slab, with the search for lower states, in the DFT code (8 atoms): 20 s on 16 vCPUs (AMD EPYC).", "rev-vdW-DF2 states of a free atom in the DFT code (1 atoms): 31 s on 8 vCPUs (AMD EPYC).", "RPBE single point of a clean slab, with the search for lower states, in the DFT code (8 atoms): 19 s on 16 vCPUs (AMD EPYC).", "RPBE states of a free atom in the DFT code (1 atoms): 17 s on 8 vCPUs (AMD EPYC)."]}